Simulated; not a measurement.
{"series": "Adsorption of MeSO3H on Si(100)", "what_changes": "how the surface is ended", "about": "These values are gathered from the members' own records, and the series may have further members that aren't given here. A pair of members is compared in the methods that have both. The methods disagree on it if two put it in opposite orders, each by more than any stated margin, and it's otherwise too close to tell if one is within that margin. Signs are counted likewise. A percentage is null where the mean size is within the margin. Agreement between methods doesn't show that they're right.", "quantities": [{"quantity": "adsorption energy, in eV", "methods_and_checks": ["Plane-wave PAW DFT, with one adsorbate in a periodic slab's cell. A learned potential proposed the poses, r²SCAN+rVV10 relaxed the best, and the other functionals took its lowest structure, which they relaxed again on metals and left as it was elsewhere, so another form may be lower in them. Each value is for the lowest structure found in which the adsorbate stays whole, counted from the clean slab and the free adsorbate, and is negative for binding. A member that reacted in every start, or in effect in its lowest structure, is missing. Reactions weren't searched for and no barrier was calculated, so a member with no remark on a lower product may be only metastable too. Members can also differ in their cell, as each one's coverage shows, and unlike surfaces in their slab's thickness and in how fully they're ended."], "members": [{"member": "Si(100)-(2×1), with one Cl on each dimer atom", "note": "0.8 per nm²; no bond to the surface; its class is unchecked against measurements", "r²SCAN+rVV10": -0.32, "rev-vdW-DF2": -0.26, "RPBE-D3": -0.28, "HSE06-D3": -0.32, "ωB97M-V": -0.32}, {"member": "Si(100)-(2×1), with one H on each dimer atom", "note": "0.8 per nm²; no bond to the surface; its class is unchecked against measurements", "r²SCAN+rVV10": -0.42, "rev-vdW-DF2": -0.39, "RPBE-D3": -0.37, "HSE06-D3": -0.5, "ωB97M-V": -0.49}, {"member": "Si(100)-(2×1), with one OH and one H on each dimer, and every OH on the same side of the row", "note": "0.8 per nm²; hydrogen-bonded; counted from a metastable form of the clean slab; the search also met a lower product of a reaction, at -2.46 eV in r²SCAN+rVV10; its class is unchecked against measurements", "r²SCAN+rVV10": -0.95, "rev-vdW-DF2": -0.88, "RPBE-D3": -0.74, "HSE06-D3": -0.95, "ωB97M-V": -0.95}], "agreement": {"margin": 0.05, "all methods": {"on_each_member's_sign": {"agree": 3, "disagree": 0}, "on_each_pair's_order": {"agree": 3, "disagree": 0}}, "rev-vdW-DF2 against r²SCAN+rVV10": {"on_each_member's_sign": {"agree": 3, "disagree": 0}, "on_each_pair's_order": {"agree": 3, "disagree": 0}, "mean_difference": 0.0533, "mean_absolute_difference_as_percent_of_the_mean_size": 9.5, "mean_absolute_difference_in_changes_between_members_as_percent_of_their_mean_size": 6.3}, "RPBE-D3 against r²SCAN+rVV10": {"on_each_member's_sign": {"agree": 3, "disagree": 0}, "on_each_pair's_order": {"agree": 3, "disagree": 0}, "mean_difference": 0.1, "mean_absolute_difference_as_percent_of_the_mean_size": 17.8, "mean_absolute_difference_in_changes_between_members_as_percent_of_their_mean_size": 27.0}, "HSE06-D3 against r²SCAN+rVV10": {"on_each_member's_sign": {"agree": 3, "disagree": 0}, "on_each_pair's_order": {"agree": 3, "disagree": 0}, "mean_difference": -0.0267, "mean_absolute_difference_as_percent_of_the_mean_size": 4.7, "mean_absolute_difference_in_changes_between_members_as_percent_of_their_mean_size": 12.7}, "ωB97M-V against r²SCAN+rVV10": {"on_each_member's_sign": {"agree": 3, "disagree": 0}, "on_each_pair's_order": {"agree": 3, "disagree": 0}, "mean_difference": -0.0233, "mean_absolute_difference_as_percent_of_the_mean_size": 4.1, "mean_absolute_difference_in_changes_between_members_as_percent_of_their_mean_size": 11.1}}}]}